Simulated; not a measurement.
{"material": "F-43m InAs(110) on Fddd SrN₆(011)", "family": "junctions of semiconductors and insulators", "design": {"substrate": "SrN6", "film": "InAs", "fit": 1}, "method": "One abrupt interface between two stoichiometric slabs in vacuum, at 0 K, with the film strained to the substrate. Indices are on the axes of each space group's standard setting. Each crystal was relaxed beforehand in r²SCAN+rVV10 in VASP. The learned potential PET-MAD ranked its faces and endings, and with D3 chose the arrangement, and but for magnetic metals and some other magnets set the film's thinning and inner displacements and each slab's far face, which DFT holds as they are. r²SCAN+rVV10 in our DFT code (PAW, 480 eV, dipole correction) relaxed up to 6 Å on each side of the interface, and the same atoms of each slab alone, for up to three pairs of endings. The values are those of the pair with the highest work of separation less the cost of its two cuts, which is the potential's less what the bare slabs gain in DFT. Band edges are those of the unstrained bulk crystals in HSE06, plus any spin–orbit shift from r²SCAN in VASP, lined up by the atoms' potentials in each slab's middle, and followed to the interface along any field there.", "check_against_measurements": {"summary": "The valence offsets were compared with published measurements on 103 pairs, whatever face was measured, and the conduction offsets on 40, many of them derived from measured gaps. They were 0.91 and 0.93 eV off (root mean square). Half of the valence offsets were within 0.38 eV, but 19 missed by over 1 eV, and the worst by 3.9 eV. Sorted afterwards, those with a face that is said to be made neutral by a partly filled plane, or with a warning of a field, did no better than predicting no change, and those with a gap of over 6 eV were about 1.2 eV off. The work and the dipole are unchecked. About a fifth of the library was added after this comparison: most of its magnets, ordered alloys and semimetals, every crystal of over 24 atoms, and those with Pr, Nd or a noble gas.", "properties": {"valence offset": {"bar": "missed, with a mean error in a change of 0.92 eV, against a bar of 0.35 and 1.76 for predicting no change", "least_change_taken_as_resolved": "0.95 eV"}, "conduction offset": {"bar": "missed, with a mean error in a change of 0.70 eV, against a bar of 0.35 and 1.42 for predicting no change", "least_change_taken_as_resolved": "0.95 eV"}}}, "known_limit": "Our DFT code often warns that a k-mesh, which is shifted off Γ, lacks the crystal's symmetry. For 107 bulk crystals with that warning, the HSE06 gaps were within 0.1 eV of VASP's. Its effect on the slabs is untested.", "warnings": ["Nothing tests how far the two crystals would react in time, or whether this interface could be grown. Other faces, endings or oxygen contents can give very different values."], "caution": "Some of these results are doubtful; see the notes after them.", "substrate": {"formula": "SrN6", "space_group": "Fddd", "lattice_lengths_A": [6.105, 11.567, 11.611], "face": "(011)", "cells_in_the_ending": 1, "outer_planes_before_relaxing": "N₂, N₂ at 0.5 Å, N₂ at 1.1 Å, Sr₂ at 1.6 Å", "on_the_relaxed_bare_face": "each element's outermost atom lies at a depth of 0.0 Å for N and 1.5 Å for Sr", "hse06_gap_eV": 4.91, "r2scan_rvv10_gap_without_spin_orbit_coupling_eV": 4.04, "spin_orbit_coupling_included": true, "bare_ionisation_energy_eV": 7.14, "bare_electron_affinity_eV": 2.22}, "film": {"formula": "InAs", "space_group": "F-43m", "lattice_lengths_A": [6.088, 6.088, 6.088], "face": "(110)", "cells_in_the_ending": 1, "outer_planes_before_relaxing": "InAs, InAs at 2.2 Å", "on_the_relaxed_bare_face": "each element's outermost atom lies at a depth of 0.0 Å for As and 0.8 Å for In", "note": "The lattice lengths are the unstrained crystal's, and the bare levels the strained film's.", "hse06_gap_eV": 0.29, "r2scan_rvv10_gap_without_spin_orbit_coupling_eV": 0.12, "spin_orbit_coupling_included": true, "bare_ionisation_energy_eV": 5.07, "bare_electron_affinity_eV": 4.78}, "fit": "2 cells of InAs(110) on 1 of SrN₆(011), with [001] along [100], in 50.0 Å² and 114 atoms; the film is strained by +0.3% and −4.8% in the plane and +1.4% along its normal", "values": {"valence_offset_eV": 2.37, "conduction_offset_eV": -2.25, "work_of_separation_J_per_m2": 0.57, "shortest_distance_across_A": 2.37, "interface_dipole_eV": 0.3, "alignment": "straddling (type I), with the lower conduction edge in InAs and the higher valence edge in InAs"}, "standard_errors": {}, "definitions": {"valence_offset_eV": "The film's valence edge less the substrate's.", "conduction_offset_eV": "The film's conduction edge less the substrate's.", "work_of_separation_J_per_m2": "The energy to part the interface into two relaxed slabs, with the film still strained.", "shortest_distance_across_A": "The shortest distance between an atom of the substrate and one of the film.", "interface_dipole_eV": "How far joining raises the film's levels against the substrate's, from where a common vacuum level puts them."}, "search": ["the learned potential PET-MAD, with D3's dispersion, relaxed 32 placings, and has a work of separation of 0.53 J/m² for this one", "SrN₆ ends, before relaxing and in one cell of its face, in N₂, N₂ at 0.5 Å, N₂ at 1.1 Å, Sr₂ at 1.6 Å", "InAs ends, before relaxing and in one cell of its face, in InAs, InAs at 2.2 Å"], "other_endings": [], "bonding": "shortest distance across 2.37 Å (In–N, the film's atom first); contacts within 1.17 times their covalent radii and 0.7 Å of both atoms' shortest: In–N 2.0 per nm² at 2.37 Å, As–Sr 4.0 per nm² at 3.36–3.37 Å", "structure": {"cell_A": [[6.105, 0.0, 0.0], [0.0, 8.195, 0.0], [0.0, 0.0, 57.6]], "symbols": "N N N N N N Sr Sr N N N N N N N N N N N N Sr Sr N N N N N N N N N N N N Sr Sr N N N N N N N N N N N N Sr Sr N N N N N N N N N N N N Sr Sr N N N N N N In As In As In As In As In As In As In As In As In As In As In As In As In As In As In As In As In As In As In As In As In As In As", "substrate_atoms": 70, "positions_from_the_learned_potential_A": [[0.57, 3.42, 7.18], [0.95, 7.52, 7.2], [1.55, 2.92, 7.54], [6.08, 7.01, 7.55], [2.57, 2.42, 7.9], [5.06, 6.51, 7.91], [4.59, 3.97, 8.67], [3.03, 8.06, 8.67], [5.19, 1.39, 9.16], [2.43, 5.48, 9.16], [6.1, 0.88, 9.69], [1.53, 4.98, 9.69], [0.91, 0.36, 10.21], [0.62, 4.45, 10.21], [3.69, 7.64, 11.22], [3.94, 3.55, 11.22], [4.58, 7.1, 11.75], [3.05, 3.01, 11.75], [5.47, 6.59, 12.31], [2.16, 2.49, 12.31], [1.53, 8.15, 12.77], [6.1, 4.05, 12.77], [2.16, 5.61, 13.24], [5.47, 1.51, 13.24], [3.05, 5.08, 13.8], [4.58, 0.98, 13.8], [3.94, 4.52, 14.33], [3.69, 0.42, 14.33], [0.64, 3.6, 15.31], [0.89, 7.69, 15.31], [1.53, 3.04, 15.85], [6.1, 7.14, 15.85], [2.41, 2.51, 16.41], [5.22, 6.6, 16.41], [4.58, 4.07, 16.87], [3.05, 8.16, 16.87], [5.22, 1.53, 17.34], [2.41, 5.63, 17.34], [6.1, 1.0, 17.89], [1.53, 5.09, 17.89], [0.89, 0.44, 18.43], [0.64, 4.54, 18.43], [3.69, 7.71, 19.41], [3.94, 3.61, 19.41], [4.58, 7.15, 19.94], [3.05, 3.05, 19.94], [5.47, 6.62, 20.5], [2.16, 2.52, 20.5], [1.53, 8.18, 20.97], [6.1, 4.08, 20.97], [2.15, 5.63, 21.52], [5.46, 1.53, 21.38], [3.05, 5.11, 22.04], [4.58, 1.02, 21.95], [3.96, 4.57, 22.54], [3.7, 0.48, 22.49], [0.57, 3.58, 23.58], [0.87, 7.88, 23.54], [1.51, 3.09, 24.06], [6.09, 7.29, 24.02], [2.45, 2.61, 24.57], [5.21, 6.72, 24.54], [4.57, 4.19, 25.12], [3.07, 0.07, 25.0], [5.19, 1.61, 25.61], [2.33, 5.71, 25.23], [0.01, 1.14, 26.13], [1.48, 5.31, 25.93], [0.96, 0.62, 26.6], [0.65, 4.9, 26.65], [2.16, 0.98, 49.65], [3.52, 3.03, 50.42], [4.75, 3.03, 48.06], [0.24, 0.98, 47.92], [1.73, 0.98, 45.75], [3.34, 3.03, 45.81], [4.76, 3.02, 43.61], [0.25, 0.98, 43.61], [1.71, 5.07, 41.43], [3.3, 3.02, 41.42], [4.76, 3.02, 39.24], [0.25, 5.07, 39.24], [1.71, 0.98, 37.06], [3.3, 3.02, 37.06], [4.76, 3.02, 34.88], [0.25, 0.98, 34.88], [1.71, 0.99, 32.71], [3.34, 3.01, 32.68], [4.72, 3.02, 30.42], [0.24, 0.99, 30.54], [2.03, 0.95, 28.64], [3.43, 3.08, 28.15], [2.16, 5.08, 49.65], [3.52, 7.13, 50.42], [4.75, 7.13, 48.06], [0.24, 5.08, 47.92], [1.73, 5.08, 45.75], [3.34, 7.13, 45.81], [4.76, 7.12, 43.61], [0.25, 5.07, 43.61], [1.71, 0.98, 41.43], [3.3, 7.12, 41.42], [4.76, 7.12, 39.24], [0.25, 0.98, 39.24], [1.71, 5.07, 37.06], [3.3, 7.12, 37.06], [4.76, 7.12, 34.88], [0.25, 5.07, 34.88], [1.75, 5.07, 32.74], [3.32, 7.14, 32.69], [4.74, 7.15, 30.45], [0.19, 5.08, 30.66], [1.91, 5.07, 28.76], [3.5, 7.06, 28.17]], "relaxed_positions_A": [[0.57, 3.42, 7.18], [0.95, 7.52, 7.2], [1.55, 2.92, 7.54], [6.08, 7.01, 7.55], [2.57, 2.42, 7.9], [5.06, 6.51, 7.91], [4.59, 3.97, 8.67], [3.03, 8.06, 8.67], [5.19, 1.39, 9.16], [2.43, 5.48, 9.16], [6.1, 0.88, 9.69], [1.53, 4.98, 9.69], [0.91, 0.36, 10.21], [0.62, 4.45, 10.21], [3.69, 7.64, 11.22], [3.94, 3.55, 11.22], [4.58, 7.1, 11.75], [3.05, 3.01, 11.75], [5.47, 6.59, 12.31], [2.16, 2.49, 12.31], [1.53, 8.15, 12.77], [6.1, 4.05, 12.77], [2.16, 5.61, 13.24], [5.47, 1.51, 13.24], [3.05, 5.08, 13.8], [4.58, 0.98, 13.8], [3.94, 4.52, 14.33], [3.69, 0.42, 14.33], [0.64, 3.6, 15.31], [0.89, 7.69, 15.31], [1.53, 3.04, 15.85], [6.1, 7.14, 15.85], [2.41, 2.51, 16.41], [5.22, 6.6, 16.41], [4.58, 4.07, 16.87], [3.05, 8.16, 16.87], [5.22, 1.53, 17.34], [2.41, 5.63, 17.34], [6.1, 1.0, 17.89], [1.53, 5.09, 17.89], [0.89, 0.44, 18.43], [0.64, 4.54, 18.43], [3.69, 7.71, 19.41], [3.94, 3.61, 19.41], [4.58, 7.15, 19.94], [3.05, 3.05, 19.94], [5.47, 6.62, 20.5], [2.16, 2.52, 20.5], [1.53, 8.18, 20.97], [6.1, 4.08, 20.97], [2.16, 5.65, 21.49], [5.45, 1.55, 21.37], [3.05, 5.11, 22.03], [4.58, 1.03, 21.95], [3.95, 4.56, 22.54], [3.7, 0.49, 22.5], [0.57, 3.58, 23.53], [0.85, 7.87, 23.5], [1.5, 3.07, 24.03], [6.08, 7.27, 23.99], [2.43, 2.58, 24.54], [5.21, 6.69, 24.51], [4.56, 4.17, 25.13], [3.06, 0.05, 25.02], [5.18, 1.59, 25.57], [2.33, 5.7, 25.21], [0.0, 1.11, 26.09], [1.47, 5.29, 25.89], [0.93, 0.59, 26.58], [0.66, 4.86, 26.62], [2.16, 0.97, 49.64], [3.52, 3.02, 50.4], [4.75, 3.02, 48.05], [0.24, 0.97, 47.91], [1.74, 0.97, 45.74], [3.34, 3.02, 45.8], [4.76, 3.01, 43.6], [0.25, 0.96, 43.6], [1.71, 5.06, 41.41], [3.3, 3.01, 41.41], [4.76, 3.01, 39.23], [0.25, 5.06, 39.23], [1.71, 0.96, 37.05], [3.3, 3.01, 37.05], [4.76, 3.01, 34.87], [0.25, 0.96, 34.87], [1.72, 0.97, 32.71], [3.34, 3.0, 32.65], [4.73, 3.01, 30.39], [0.25, 0.98, 30.54], [2.04, 0.91, 28.66], [3.45, 3.03, 28.1], [2.16, 5.07, 49.64], [3.52, 7.11, 50.4], [4.75, 7.12, 48.05], [0.24, 5.07, 47.91], [1.74, 5.06, 45.74], [3.34, 7.11, 45.8], [4.76, 7.11, 43.6], [0.25, 5.06, 43.6], [1.71, 0.96, 41.41], [3.3, 7.11, 41.41], [4.76, 7.11, 39.23], [0.25, 0.96, 39.23], [1.71, 5.06, 37.05], [3.3, 7.11, 37.05], [4.76, 7.11, 34.87], [0.25, 5.06, 34.87], [1.76, 5.05, 32.74], [3.33, 7.12, 32.66], [4.76, 7.12, 30.43], [0.21, 5.06, 30.63], [1.96, 5.05, 28.75], [3.52, 7.04, 28.13]], "largest_force_eV_per_A": 0.059}, "notes_on_the_results": {"warnings": ["r²SCAN all but closes InAs's gap, so its edges are less sure."]}, "run_times": ["structure search with the learned potential PET-MAD and D3 (114 atoms): 480 s on 16 vCPUs (AMD EPYC).", "r²SCAN+rVV10 potentials and edges of a bulk crystal in our DFT code, 2 runs (2 to 14 atoms): 4 to 7 s each on 16 vCPUs (AMD EPYC).", "HSE06 band edges of a bulk crystal in our DFT code, 2 runs (2 to 14 atoms): 6 to 13 s each on 16 vCPUs (AMD EPYC).", "r²SCAN+rVV10 relaxation of a slab in our DFT code, 3 runs (44 to 114 atoms): 41 to 382 s each on 16 vCPUs (AMD EPYC, Intel Xeon).", "r²SCAN+rVV10 single point of a slab in our DFT code, 3 runs (44 to 114 atoms): 61 to 171 s each on 16 vCPUs (AMD EPYC, Intel Xeon)."]}